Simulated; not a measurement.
{"property": "how strain changes a point defect's energies", "host": "silicon", "formula": "Si", "defect": "an interstitial Cr", "symbol": "Cr_i", "method": "Plane-wave PAW DFT, in a supercell of 256 sites with one k-point away from Γ, Gaussian smearing of 0.01 eV and no symmetry, at 0 K and without vibrations, dispersion or spin–orbit coupling. Each charge starts from its own lowest site, structure and spin, which a search of many sites, rebonded shapes and random moves had found in r²SCAN and HSE06, without strain and with an older build. HSE06 relaxed the atoms to 0.005 eV/Å without strain, and to 0.01 at each strain of the series. DD-r²SCAN and r²SCAN each moved the atoms again, without strain. Each method has its own lattice and elastic constants, and its cutoff's middle is 390 eV in HSE06, 570 eV in DD-r²SCAN and 570 eV in r²SCAN. DD-r²SCAN is a dielectric-dependent global hybrid on r²SCAN, whose 8.5% of exact exchange is the inverse of r²SCAN's optical permittivity. G₀W₀ gives only the slope of the host's gap, on r²SCAN's orbitals and lattice and among 6×6×6 k-points, and warned that its gap or screening isn't converged. Each relaxed cell was searched for lower electronic states, with an open shell's net spin held. A strained one starts from the unstrained structure and magnetic order, so another form may come lower under strain. Dipoles come from the stress less the perfect supercell's, averaged over the defect's own symmetry. Charged formation energies have Kumagai and Oba's correction, with r²SCAN's static permittivity and its slope in the strain. Their dipoles take the band edge's own slope, in place of the program's estimated offset.", "known_error": "Against measurements, and as a share of their mean size, HSE06 missed the volumes of 12 dopants in Si, Ge, GaAs and diamond by 20% on average, the pressure shifts of 16 levels in Si, Ge, GaAs and InP by 19%, and the traceless dipoles of 6 defects in Si and diamond by 26%, with every clear sign right. Most of those levels' shifts are largely the band's own. No other host was checked, and so no oxide or nitride.", "definitions": "Strain and stress are positive in tension. The conventional cell's a lies along x and its b in the plane of x and y, and tensors are listed as xx, yy, zz, yz, xz and xy. The elastic dipole is minus the formation energy's slope in the strain, with the atoms' chemical potentials fixed. The relaxation volume is that energy's slope in the pressure, where 1 Å³ is 6.24 meV/GPa. It's the crystal's change of volume at a fixed number of sites. An atom's listed neighbours are only its nearest, and may leave out bonds that are over about a tenth longer. A charged defect's values depend on where its electrons go, and have the Fermi level tied to the valence band's top unless they name the conduction band. Where a strain splits either edge, dipoles and slopes take its mean, while the series takes the highest valence state and the lowest conduction one. Under biaxial strain the crystal is a film on the named plane with a free face, and under uniaxial stress a bar along the named direction with free sides, both by linear elasticity.", "notes": [], "host_crystal": {"space_group": "Fd-3m", "a_b_c_Å": {"HSE06": [5.439, 5.439, 5.439], "DD-r²SCAN": [5.438, 5.438, 5.438], "r²SCAN": [5.444, 5.444, 5.444]}, "volume_per_atom_Å3": {"HSE06": 20.11, "DD-r²SCAN": 20.1, "r²SCAN": 20.17}, "bulk_modulus_GPa": {"HSE06": 98, "DD-r²SCAN": 99, "r²SCAN": 97}, "elastic_constants_in_HSE06_GPa": {"C11": 169, "C12": 63, "C44": 81}, "band_gap_eV": {"HSE06": 1.14, "DD-r²SCAN": 1.13, "r²SCAN": 0.77}, "gap_under_pressure_meV_per_GPa": {"HSE06": -17.8, "DD-r²SCAN": -17.0, "r²SCAN": -17.7, "G₀W₀": -15.4}, "dipole_to_add_per_unit_charge_for_the_conduction_band_in_HSE06_eV": [-1.7, -1.7, -1.7, 0.0, 0.0, 0.0]}, "states": [{"charge": 1, "net_spin_μB": 5, "structure_in_HSE06": {"point_group_within_0.04_Å": "-43m", "in_words": "One Cr lies between the sites, with 4 Si at 2.48 Å and 6 Si at 2.75 Å. The largest moments, in μB, are 3.71 on Cr, 0.11 on Si, 0.11 on Si and 0.11 on Si.", "nearest_atoms_Å": ["Cr 0.00 0.00 0.00", "Si -1.43 1.43 1.43", "Si -1.43 -1.43 -1.43", "Si 1.43 1.43 -1.43", "Si 1.43 -1.43 1.43", "Si -2.75 0.00 0.00", "Si 0.00 2.75 0.00", "Si 0.00 0.00 2.75", "Si 0.00 0.00 -2.75", "Si 0.00 -2.75 0.00", "Si 2.75 0.00 0.00"]}, "Bader_charges_and_volumes_in_HSE06": "Cr +0.69 e and 12.1 Å³", "elastic_dipole_eV": {"HSE06": [5.4, 5.4, 5.4, 0.0, 0.0, 0.0], "DD-r²SCAN": [5.1, 5.1, 5.1, 0.0, 0.0, 0.0], "r²SCAN": [4.6, 4.6, 4.6, 0.0, 0.0, 0.0]}, "relaxation_volume_Å3": {"HSE06": 8.9, "DD-r²SCAN": 8.3, "r²SCAN": 7.7}, "relaxation_volume_with_the_Fermi_level_at_the_conduction_band_Å3": {"HSE06": 6.0, "DD-r²SCAN": 5.6, "r²SCAN": 4.8}, "slopes_of_the_formation_energy": {"meV_per_%_of_biaxial_strain": {"(0 0 1)": {"HSE06": -68, "DD-r²SCAN": -65, "r²SCAN": -59}}, "meV_per_%_of_strain_under_uniaxial_stress": {"[1 1 0]": {"HSE06": -32, "DD-r²SCAN": -30, "r²SCAN": -28}}}}], "agreement_of_the_methods": "Each of the defect's volumes and slopes has 3 methods. Of the 4 that aren't close to zero, they agree on every sign, and their range is a median 14% of the largest size.", "series_in_HSE06": {"hydrostatic_pressure": {"volume_change_%": [-1.5, 0.0, 1.5], "pressure_GPa": [1.52, 0.0, -1.42], "band_gap_eV": [1.109, 1.136, 1.162], "charge_+1": {"change_in_formation_energy_meV": [83, 0, -80], "the_same_at_the_conduction_band_meV": [56, 0, -54], "mean_distance_from_Cr_to_its_10_nearest_Si_Å": [2.627, 2.64, 2.652]}}, "biaxial_strain_on_(0 0 1)": {"strain_%": [-2.0, -1.0, 0.0, 1.0, 2.0], "stress_GPa": [-3.92, -1.9, 0.0, 1.8, 3.49], "volume_change_per_unit_strain": 1.26, "band_gap_eV": [0.89, 1.015, 1.136, 0.965, 0.799], "rise_of_the_valence_top_beyond_its_mean_slope_meV": [97, 46, 0, 86, 169], "what_spin–orbit_coupling_would_add_to_that_rise_meV": [0, 0, 0, -14, -16], "charge_+1": {"change_in_formation_energy_meV": [233, 114, 0, 18, 33], "the_same_at_the_conduction_band_meV": [-13, -7, 0, -154, -304], "mean_distance_from_Cr_to_its_10_nearest_Si_Å": [2.619, 2.629, 2.64, 2.65, 2.661]}}, "uniaxial_stress_along_[1 1 0]": {"strain_%": [-1.0, 0.0, 1.0], "stress_GPa": [-1.76, 0.0, 1.7], "volume_change_per_unit_strain": 0.59, "band_gap_eV": [1.027, 1.136, 1.048], "rise_of_the_valence_top_beyond_its_mean_slope_meV": [74, 0, 40], "what_spin–orbit_coupling_would_add_to_that_rise_meV": [-13, 0, -5], "charge_+1": {"change_in_formation_energy_meV": [105, 0, 7], "the_same_at_the_conduction_band_meV": [-4, 0, -81], "mean_distance_from_Cr_to_its_10_nearest_Si_Å": [2.635, 2.64, 2.645]}}}, "run_times": ["HSE06 relaxation and search for lower states of the perfect supercell, in the DFT code (256 atoms): 30 s on one H200.", "HSE06 relaxation and search for lower states, in the DFT code (257 atoms): 41 s on one H200.", "HSE06 relaxations and searches for lower states under strain of the perfect supercell, in the DFT code, 2 runs (256 atoms): 59 to 105 s each on one H100.", "HSE06 relaxations and searches for lower states under strain of the perfect supercell, in the DFT code (256 atoms): 61 s on one H200.", "HSE06 relaxations and searches for lower states under strain, in the DFT code (257 atoms): 284 s on one H200.", "DD-r²SCAN relaxation and search for lower states of the perfect supercell, in the DFT code (256 atoms): 62 s on one H200.", "DD-r²SCAN relaxation and search for lower states, in the DFT code (257 atoms): 71 s on one H200.", "r²SCAN relaxation and search for lower states of the perfect supercell, in the DFT code (256 atoms): 229 s on 16 vCPUs (AMD EPYC).", "r²SCAN relaxation and search for lower states, in the DFT code (257 atoms): 302 s on 16 vCPUs (AMD EPYC)."]}